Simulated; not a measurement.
{"series": "Reactions of PtH(CH3)(cod) in the gas: exchange at Pt–CH3", "what_changes": "the other molecule", "about": "These values are gathered from the members' own records, and the series may have further members that aren't given here. A pair of members is compared in the methods that have both. The methods disagree on it if two put it in opposite orders, each by more than any stated margin, and it's otherwise too close to tell if one is within that margin. Signs are counted likewise. A percentage is null where the mean size is within the margin. Agreement between methods doesn't show that they're right.", "quantities": [{"quantity": "the reaction's enthalpy at 298 K, in kJ/mol", "methods_and_checks": ["Single points in def2-TZVPD in PySCF, on ωB97X-D3(BJ) structures (or in a few cases ωB97X-V's) that the learned potential OrbMol-v2 proposed, with harmonic thermal terms. Each is one reaction of free molecules in the gas, which was listed by rule, and the pair may react faster in another way. Against measurements on small molecules, ωB97M-V missed three of our five marks. Its reaction enthalpies are off by 7 kJ/mol on average (8%) in 27 cases with no transition metal, which passed, and by 20 (24%) in 14 with one, which missed. Its 16 rates of abstraction are off threefold on average, which passed. Its 12 other rates are off twentyfold, and their changes between like cases by 106%, which missed. The worst are its only two of transition metals: Ti(NMe2)4 with NH3 is ten million times too slow, for no known reason, and Fe(CO)4 with H2, which changes spin, 20,000 times too fast. Its 20 activation energies are off by 7 kJ/mol (42%), which missed. In that order CCSD(T), which lacks that Ti case, is off by 6%, 16%, elevenfold, eightfold and 21%. Four more cases have no calculated rate. Nearly all the rates are of silanes and germanes, and none is of Mo, W, Ru, Rh or Ir, nor of an exchange between centres, a silylation, an addition to an oxo or a transfer of O."], "members": [{"member": "PtH(CH3)(cod) + AlH3 → PtH2(cod) + AlH2(CH3) (cod is 1,5-cyclooctadiene, C8H12)", "note": "Its own record has doubts.", "ωB97M-V": -46.4, "PW6B95-D3(BJ)": -44.6, "PBE0-D3(BJ)": -45.1, "r²SCAN-D4": -46.1}, {"member": "PtH(CH3)(cod) + BH3 → PtH2(cod) + BH2CH3 (cod is 1,5-cyclooctadiene, C8H12)", "note": "Its own record has doubts.", "ωB97M-V": -58.1, "PW6B95-D3(BJ)": -57.4, "PBE0-D3(BJ)": -59.2, "r²SCAN-D4": -58.7}, {"member": "PtH(CH3)(cod) + H2 → PtH2(cod) + CH4 (cod is 1,5-cyclooctadiene, C8H12)", "ωB97M-V": -59.4, "PW6B95-D3(BJ)": -58.9, "PBE0-D3(BJ)": -58.4, "r²SCAN-D4": -55.4}, {"member": "PtH(CH3)(cod) + SiH4 → PtH2(cod) + SiH3CH3 (cod is 1,5-cyclooctadiene, C8H12)", "ωB97M-V": -42.7, "PW6B95-D3(BJ)": -40.3, "PBE0-D3(BJ)": -41.6, "r²SCAN-D4": -40.6}], "agreement": {"margin": 4.0, "all methods": {"on_each_member's_sign": {"agree": 4, "disagree": 0}, "on_each_pair's_order": {"agree": 4, "disagree": 0, "too_close_to_tell": 2}}, "PW6B95-D3(BJ) against ωB97M-V": {"on_each_member's_sign": {"agree": 4, "disagree": 0}, "on_each_pair's_order": {"agree": 4, "disagree": 0, "too_close_to_tell": 2}, "mean_difference": 1.35, "mean_absolute_difference_as_percent_of_the_mean_size": 2.6, "mean_absolute_difference_in_changes_between_members_as_percent_of_their_mean_size": 11.0}, "PBE0-D3(BJ) against ωB97M-V": {"on_each_member's_sign": {"agree": 4, "disagree": 0}, "on_each_pair's_order": {"agree": 4, "disagree": 0, "too_close_to_tell": 2}, "mean_difference": 0.575, "mean_absolute_difference_as_percent_of_the_mean_size": 2.2, "mean_absolute_difference_in_changes_between_members_as_percent_of_their_mean_size": 11.8}, "r²SCAN-D4 against ωB97M-V": {"on_each_member's_sign": {"agree": 4, "disagree": 0}, "on_each_pair's_order": {"agree": 4, "disagree": 0, "too_close_to_tell": 2}, "mean_difference": 1.45, "mean_absolute_difference_as_percent_of_the_mean_size": 3.4, "mean_absolute_difference_in_changes_between_members_as_percent_of_their_mean_size": 25.2}}}, {"quantity": "the enthalpy of the fastest path's highest saddle over the free reactants at 298 K, in kJ/mol", "methods_and_checks": ["Single points in def2-TZVPD in PySCF, on ωB97X-D3(BJ) structures (or in a few cases ωB97X-V's) that the learned potential OrbMol-v2 proposed, with harmonic thermal terms. Each is one reaction of free molecules in the gas, which was listed by rule, and the pair may react faster in another way. Against measurements on small molecules, ωB97M-V missed three of our five marks. Its reaction enthalpies are off by 7 kJ/mol on average (8%) in 27 cases with no transition metal, which passed, and by 20 (24%) in 14 with one, which missed. Its 16 rates of abstraction are off threefold on average, which passed. Its 12 other rates are off twentyfold, and their changes between like cases by 106%, which missed. The worst are its only two of transition metals: Ti(NMe2)4 with NH3 is ten million times too slow, for no known reason, and Fe(CO)4 with H2, which changes spin, 20,000 times too fast. Its 20 activation energies are off by 7 kJ/mol (42%), which missed. In that order CCSD(T), which lacks that Ti case, is off by 6%, 16%, elevenfold, eightfold and 21%. Four more cases have no calculated rate. Nearly all the rates are of silanes and germanes, and none is of Mo, W, Ru, Rh or Ir, nor of an exchange between centres, a silylation, an addition to an oxo or a transfer of O."], "members": [{"member": "PtH(CH3)(cod) + AlH3 → PtH2(cod) + AlH2(CH3) (cod is 1,5-cyclooctadiene, C8H12)", "note": "Its own record has doubts.", "ωB97M-V": -65.5, "PW6B95-D3(BJ)": -68.8, "PBE0-D3(BJ)": -70.1, "r²SCAN-D4": -67.9}, {"member": "PtH(CH3)(cod) + BH3 → PtH2(cod) + BH2CH3 (cod is 1,5-cyclooctadiene, C8H12)", "note": "Its own record has doubts.", "ωB97M-V": -20.8, "PW6B95-D3(BJ)": -24.1, "PBE0-D3(BJ)": -28.8, "r²SCAN-D4": -27.2}, {"member": "PtH(CH3)(cod) + H2 → PtH2(cod) + CH4 (cod is 1,5-cyclooctadiene, C8H12)", "ωB97M-V": 99.3, "PW6B95-D3(BJ)": 113.5, "PBE0-D3(BJ)": 93.0, "r²SCAN-D4": 93.6}, {"member": "PtH(CH3)(cod) + SiH4 → PtH2(cod) + SiH3CH3 (cod is 1,5-cyclooctadiene, C8H12)", "ωB97M-V": 77.6, "PW6B95-D3(BJ)": 84.5, "PBE0-D3(BJ)": 71.5, "r²SCAN-D4": 76.3}], "agreement": {"margin": 4.0, "all methods": {"on_each_member's_sign": {"agree": 4, "disagree": 0}, "on_each_pair's_order": {"agree": 6, "disagree": 0}}, "PW6B95-D3(BJ) against ωB97M-V": {"on_each_member's_sign": {"agree": 4, "disagree": 0}, "on_each_pair's_order": {"agree": 6, "disagree": 0}, "mean_difference": 3.63, "mean_absolute_difference_as_percent_of_the_mean_size": 10.5, "mean_absolute_difference_in_changes_between_members_as_percent_of_their_mean_size": 10.6}, "PBE0-D3(BJ) against ωB97M-V": {"on_each_member's_sign": {"agree": 4, "disagree": 0}, "on_each_pair's_order": {"agree": 6, "disagree": 0}, "mean_difference": -6.25, "mean_absolute_difference_as_percent_of_the_mean_size": 9.5, "mean_absolute_difference_in_changes_between_members_as_percent_of_their_mean_size": 1.8}, "r²SCAN-D4 against ωB97M-V": {"on_each_member's_sign": {"agree": 4, "disagree": 0}, "on_each_pair's_order": {"agree": 6, "disagree": 0}, "mean_difference": -3.95, "mean_absolute_difference_as_percent_of_the_mean_size": 6.0, "mean_absolute_difference_in_changes_between_members_as_percent_of_their_mean_size": 3.1}}}]}